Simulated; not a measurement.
{"series": "Adsorption of light diatomic gases on hydroxylated bixbyite In₂O₃(111), with 3.4 bridging OH per nm²", "what_changes": "the molecule", "about": "These values are gathered from the members' own records, and the series may have further members that aren't given here. A pair of members is compared in the methods that have both. The methods disagree on it if two put it in opposite orders, each by more than any stated margin, and it's otherwise too close to tell if one is within that margin. Signs are counted likewise. A percentage is null where the mean size is within the margin. Agreement between methods doesn't show that they're right.", "quantities": [{"quantity": "adsorption energy, in eV", "methods_and_checks": ["Plane-wave PAW DFT, with one adsorbate in a periodic slab's cell. A learned potential proposed the poses, r²SCAN+rVV10 relaxed the best, and the other functionals took its lowest structure, which they relaxed again on metals and left as it was elsewhere, so another form may be lower in them. Each value is for the lowest structure found in which the adsorbate stays whole, counted from the clean slab and the free adsorbate, and is negative for binding. A member that reacted in every start, or in effect in its lowest structure, is missing. Reactions weren't searched for and no barrier was calculated, so a member with no remark on a lower product may be only metastable too. Members can also differ in their cell, as each one's coverage shows, and unlike surfaces in their slab's thickness and in how fully they're ended."], "members": [{"member": "H2", "note": "0.6 per nm²; no bond to the surface; its class is unchecked against measurements", "r²SCAN+rVV10": -0.12, "rev-vdW-DF2": -0.08, "RPBE-D3": -0.08, "HSE06-D3": -0.13, "ωB97M-V": -0.12}, {"member": "N2", "note": "0.6 per nm²; N partly bonded to the surface's In at 2.81 Å; its class is unchecked against measurements", "r²SCAN+rVV10": -0.21, "rev-vdW-DF2": -0.14, "RPBE-D3": -0.13, "HSE06-D3": -0.21, "ωB97M-V": -0.2}, {"member": "CO", "note": "0.6 per nm²; C bonded to the surface's O at 1.31 Å, with 1 In–O bond of the slab opened; on a denser k-mesh than usual; the search also met a lower product of a reaction, at -0.55 eV in r²SCAN+rVV10; its class is unchecked against measurements", "r²SCAN+rVV10": -0.51, "rev-vdW-DF2": -0.23, "RPBE-D3": 0.15}, {"member": "NO", "note": "0.6 per nm²; N partly bonded to the surface's In at 2.61 Å; its class is unchecked against measurements", "r²SCAN+rVV10": -0.42, "rev-vdW-DF2": -0.37, "RPBE-D3": -0.27, "HSE06-D3": -0.27, "ωB97M-V": -0.23}, {"member": "O2", "note": "0.6 per nm²; no bond to the surface; its class is unchecked against measurements", "r²SCAN+rVV10": -0.24, "rev-vdW-DF2": -0.15, "RPBE-D3": -0.14, "HSE06-D3": -0.15, "ωB97M-V": -0.2}], "agreement": {"margin": 0.05, "all methods": {"on_each_member's_sign": {"agree": 4, "disagree": 1}, "on_each_pair's_order": {"agree": 1, "disagree": 4, "too_close_to_tell": 5}}, "rev-vdW-DF2 against r²SCAN+rVV10": {"on_each_member's_sign": {"agree": 5, "disagree": 0}, "on_each_pair's_order": {"agree": 8, "disagree": 1, "too_close_to_tell": 1}, "mean_difference": 0.106, "mean_absolute_difference_as_percent_of_the_mean_size": 35.3, "mean_absolute_difference_in_changes_between_members_as_percent_of_their_mean_size": 52.5}, "RPBE-D3 against r²SCAN+rVV10": {"on_each_member's_sign": {"agree": 4, "disagree": 1}, "on_each_pair's_order": {"agree": 4, "disagree": 4, "too_close_to_tell": 2}, "mean_difference": 0.206, "mean_absolute_difference_as_percent_of_the_mean_size": 68.7, "mean_absolute_difference_in_changes_between_members_as_percent_of_their_mean_size": 132.3}, "HSE06-D3 against r²SCAN+rVV10": {"on_each_member's_sign": {"agree": 4, "disagree": 0}, "on_each_pair's_order": {"agree": 4, "disagree": 0, "too_close_to_tell": 2}, "mean_difference": 0.0575, "mean_absolute_difference_as_percent_of_the_mean_size": 25.3, "mean_absolute_difference_in_changes_between_members_as_percent_of_their_mean_size": 61.3}, "ωB97M-V against r²SCAN+rVV10": {"on_each_member's_sign": {"agree": 4, "disagree": 0}, "on_each_pair's_order": {"agree": 3, "disagree": 0, "too_close_to_tell": 3}, "mean_difference": 0.06, "mean_absolute_difference_as_percent_of_the_mean_size": 24.2, "mean_absolute_difference_in_changes_between_members_as_percent_of_their_mean_size": 64.5}}}]}